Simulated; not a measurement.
{"material": "Cmmm BiTi₈O₇(010) on P6₃/mmc SrCuAs(10-12)", "family": "metals on semiconductors and insulators", "design": {"substrate": "SrCuAs", "film": "BiTi8O7", "fit": 1}, "method": "One abrupt interface between two stoichiometric slabs in vacuum, at 0 K, with the film strained to the substrate. Indices are on the axes of each space group's standard setting. Each crystal was relaxed beforehand in r²SCAN+rVV10 in VASP. The learned potential PET-MAD ranked its faces and endings, and with D3 chose the arrangement, and but for magnetic metals and some other magnets set the film's thinning and inner displacements and each slab's far face, which DFT holds as they are. r²SCAN+rVV10 in our DFT code (PAW, 480 eV, dipole correction) relaxed up to 6 Å on each side of the interface, and the same atoms of each slab alone, for up to three pairs of endings. The values are those of the pair with the highest work of separation less the cost of its two cuts, which is the potential's less what the bare slabs gain in DFT. Band edges are those of the unstrained bulk crystals in HSE06, plus any spin–orbit shift from r²SCAN in VASP, lined up by the atoms' potentials in each slab's middle, and followed to the interface along any field there.", "check_against_measurements": {"summary": "The barriers were compared with published measurements on 249 pairs, whatever face was measured and with a pair's two barriers related by its measured gap, and were 0.45 eV off for electrons and 0.53 for holes (root mean square), with the largest misses on wide gaps. Their differences between two substrates under one metal beat predicting none, though for electrons only narrowly without the gaps of over 5 eV, but those between two metals on one substrate didn't: they were 0.44 eV off against 0.38, though 70% of those measured at 0.2 eV or more had the right sign. The works were compared with those of 62 pairs, mostly from liquid drops on ceramics or glass and then raised by 28% (the median by which the solid metals' calculated surface energies exceed their liquids' measured surface tensions), and were 0.76 J/m² too high on average, most of all on nitrides, SiC and diamond, and their differences were worse than predicting none (1.04 against 0.54 J/m²). The dipole is unchecked. Where two metals' barriers were calculated to differ by 0.65 eV or more, the measured difference was typically a third of that, so a ranking of metals is the calculation's, and may not hold in real contacts. The 25 electron barriers that were calculated at 0.6 eV or less, with 1.5 eV or more for holes, were 0.5 eV too low on average. About a fifth of the library was added after this comparison: most of its magnets, ordered alloys and semimetals, every crystal of over 24 atoms, and those with Pr, Nd or a noble gas. Eleven electron barriers with those metals, seven of them Cr's, were then 0.77 eV off, or 0.43 without Cr on BN, which was 2.2 eV too low. Three more were stopped unfinished.", "properties": {"electron barrier": {"bar": "missed, with an error in a change of substrate of 0.63 eV, against a bar of 0.40 and 1.31 for predicting no change", "least_change_taken_as_resolved": "0.65 eV"}, "hole barrier": {"bar": "missed, with an error in a change of substrate of 0.80 eV, against a bar of 0.40 and 1.71 for predicting no change", "least_change_taken_as_resolved": "0.8 eV"}}, "failed": {"a barrier's change between two metals on one substrate": "an error of 0.44 eV, against a bar of 0.40 and 0.38 for predicting no change", "work of separation": "an error in a change of 1.04 J/m², against a bar of 0.45 and 0.54 for predicting no change"}}, "known_limit": "Against measurements of liquid metals on crystals with a gap, this method's works of separation did worse than predicting no change. They are those of ideal, clean faces, and can be many times the measured ones, above all on diamond, SiC and nitrides.", "warnings": ["Nothing tests how far the two crystals would react in time, or whether this interface could be grown. Other faces, endings or oxygen contents can give very different values."], "caution": "Some of these results are doubtful; see the notes after them.", "substrate": {"formula": "SrCuAs", "space_group": "P6_3/mmc", "lattice_lengths_A": [4.242, 4.242, 8.512], "face": "(10-12)", "cells_in_the_ending": 1, "outer_planes_before_relaxing": "CuAs, Sr₂ at 0.5 Å, CuAs at 0.9 Å, CuAs at 2.8 Å", "on_the_relaxed_bare_face": "each element's outermost atom lies at a depth of 0.0 Å for As, 0.1 Å for Cu and 0.2 Å for Sr", "hse06_gap_eV": 0.52, "r2scan_rvv10_gap_without_spin_orbit_coupling_eV": 0.11, "spin_orbit_coupling_included": true, "bare_ionisation_energy_eV": 3.25, "bare_electron_affinity_eV": 2.73}, "film": {"formula": "BiTi8O7", "space_group": "Cmmm", "lattice_lengths_A": [7.797, 16.784, 3.012], "face": "(010)", "cells_in_the_ending": 1, "outer_planes_before_relaxing": "BiTi₂O, O₂ at 2.0 Å, Ti₂O at 2.9 Å", "on_the_relaxed_bare_face": "each element's outermost atom lies at a depth of 0.0 Å for Bi, 0.1 Å for O and 0.4 Å for Ti", "note": "The lattice lengths are the unstrained crystal's, and the bare levels the strained film's.", "bare_work_function_eV": 3.19}, "fit": "4 cells of BiTi₈O₇(010) on 2 of SrCuAs(10-12), with [10-1] along [1-210], in 95.4 Å² and 224 atoms; the film is strained by +1.8% and −0.2% in the plane and −0.2% along its normal", "values": {"electron_barrier_eV": 0.43, "hole_barrier_eV": 0.09, "work_of_separation_J_per_m2": 1.19, "shortest_distance_across_A": 2.65, "interface_dipole_eV": 0.03}, "standard_errors": {"electron_barrier_eV": 0.2, "hole_barrier_eV": 0.2, "interface_dipole_eV": 0.2}, "definitions": {"electron_barrier_eV": "The substrate's conduction edge less the Fermi level.", "hole_barrier_eV": "The Fermi level less the substrate's valence edge.", "work_of_separation_J_per_m2": "The energy to part the interface into two relaxed slabs, with the film still strained.", "shortest_distance_across_A": "The shortest distance between an atom of the substrate and one of the film.", "interface_dipole_eV": "How far joining raises the film's levels against the substrate's, from where a common vacuum level puts them.", "standard_errors": "Rough allowances for tied endings, a field in a slab, charge in r²SCAN's bands or a semimetal's gap on the k-mesh. They aren't statistical, and leave out the method's own error."}, "search": ["the learned potential PET-MAD, with D3's dispersion, relaxed 32 placings of 2 pairs of endings, and has a work of separation of 1.25 J/m² for this one", "SrCuAs ends, before relaxing and in one cell of its face, in CuAs, Sr₂ at 0.5 Å, CuAs at 0.9 Å, CuAs at 2.8 Å", "BiTi₈O₇ ends, before relaxing and in one cell of its face, in BiTi₂O, O₂ at 2.0 Å, Ti₂O at 2.9 Å"], "other_endings": ["in the same DFT with BiTi₈O₇ ending in O₂, Ti₂O at 0.9 Å, Ti at 1.4 Å, Ti at 3.0 Å, which ranks 0.40 J/m² behind: electron barrier 0.59 eV, hole barrier −0.06 eV, dipole +0.81 eV and work of separation 0.79 J/m², with a bare work function of 4.13 eV for BiTi₈O₇ and O–Cu nearest across (its joined cell's furthest atom, of As, moved 0.44 Å; less sure, for charge in r²SCAN's own bands and a negative barrier)"], "bonding": "shortest distance across 2.65 Å (Ti–Cu, the film's atom first); contacts within 1.17 times their covalent radii and 0.7 Å of both atoms' shortest: Ti–Cu 3.1 per nm² at 2.65–2.84 Å, Ti–As 3.1 per nm² at 2.71–2.80 Å, O–Sr 2.1 per nm² at 2.73–2.77 Å, Bi–Cu 2.1 per nm² at 2.95–3.21 Å, Bi–Sr 4.2 per nm² at 3.36–3.45 Å, Ti–Sr 2.1 per nm² at 3.80–3.84 Å", "structure": {"cell_A": [[-8.484, 0.0, 0.0], [-4.242, -11.245, 0.0], [0.0, 0.0, 50.4]], "symbols": "Cu As Sr Sr Cu As Cu As Sr Sr Cu As Cu As Sr Sr Cu As Cu As Sr Sr Cu As Cu As Sr Sr Cu As Cu As Sr Sr Cu As Cu As Sr Sr Cu As Cu As Sr Sr Cu As Cu As Sr Sr Cu As Cu As Sr Sr Cu As Cu As Sr Sr Cu As Cu As Sr Sr Cu As Cu As Sr Sr Cu As Cu As Sr Sr Cu As Cu As Sr Sr Cu As Cu As Sr Sr Cu As O O Ti Ti O Ti Ti O Ti Ti O O Bi Ti Ti O O O Ti Ti O Ti Ti O Ti Ti O O Bi Ti Ti O O O Ti Ti O Ti Ti O Ti Ti O O Bi Ti Ti O O O Ti Ti O Ti Ti O Ti Ti O O Bi Ti Ti O O O Ti Ti O Ti Ti O Ti Ti O O Bi Ti Ti O O O Ti Ti O Ti Ti O Ti Ti O O Bi Ti Ti O O O Ti Ti O Ti Ti O Ti Ti O O Bi Ti Ti O O O Ti Ti O Ti Ti O Ti Ti O O Bi Ti Ti O", "substrate_atoms": 96, "positions_from_the_learned_potential_A": [[-6.37, -8.6, 6.78], [-4.24, -3.14, 6.6], [-6.37, -5.38, 6.82], [-4.25, -0.05, 7.0], [-6.36, -2.35, 7.41], [-8.49, -7.97, 7.32], [-4.24, -6.35, 9.2], [-6.36, -0.69, 9.25], [-8.49, -3.15, 9.73], [-6.37, -8.76, 9.79], [-8.48, -11.17, 10.18], [-6.36, -5.59, 10.15], [-6.36, -3.97, 12.03], [-4.24, -9.59, 12.03], [-6.36, -0.76, 12.49], [-8.48, -6.38, 12.49], [-6.36, -8.79, 12.96], [-8.48, -3.17, 12.96], [-4.24, -1.57, 14.81], [-6.36, -7.19, 14.81], [-8.48, -9.6, 15.27], [-6.36, -3.98, 15.27], [-8.48, -6.39, 15.74], [-6.36, -0.77, 15.74], [-6.36, -10.41, 17.59], [-4.24, -4.79, 17.59], [-6.36, -7.2, 18.05], [-8.48, -1.58, 18.05], [-6.36, -3.99, 18.52], [-8.48, -9.61, 18.52], [-4.24, -8.01, 20.37], [-6.36, -2.39, 20.37], [-8.48, -4.8, 20.84], [-6.36, -10.42, 20.84], [-8.48, -1.59, 21.3], [-6.36, -7.21, 21.3], [-6.36, -5.61, 23.12], [-4.24, -11.23, 23.13], [-6.34, -2.41, 23.59], [-8.51, -8.02, 23.6], [-6.36, -10.42, 24.02], [-8.48, -4.81, 24.08], [-4.17, -3.28, 25.95], [-6.41, -8.83, 25.83], [-4.21, -0.01, 26.29], [-6.39, -5.64, 26.25], [-8.46, -8.07, 26.88], [-6.21, -2.32, 26.66], [-10.61, -8.6, 6.78], [-8.48, -3.14, 6.6], [-2.12, -5.38, 6.82], [-8.49, -0.05, 7.0], [-2.12, -2.35, 7.41], [-4.25, -7.97, 7.32], [-8.48, -6.35, 9.2], [-2.12, -0.69, 9.25], [-4.24, -3.15, 9.73], [-10.61, -8.76, 9.79], [-4.24, -11.17, 10.18], [-2.12, -5.59, 10.15], [-2.12, -3.97, 12.03], [-8.48, -9.59, 12.03], [-2.12, -0.76, 12.49], [-4.24, -6.38, 12.49], [-10.6, -8.79, 12.96], [-4.24, -3.17, 12.96], [-8.48, -1.57, 14.81], [-10.6, -7.19, 14.81], [-4.24, -9.6, 15.27], [-2.12, -3.98, 15.27], [-4.24, -6.39, 15.74], [-2.12, -0.77, 15.74], [-10.6, -10.41, 17.59], [-8.48, -4.79, 17.59], [-10.6, -7.2, 18.05], [-4.24, -1.58, 18.05], [-2.12, -3.99, 18.52], [-4.24, -9.61, 18.52], [-8.48, -8.01, 20.37], [-2.12, -2.39, 20.37], [-4.24, -4.8, 20.84], [-10.6, -10.42, 20.84], [-4.24, -1.59, 21.3], [-10.6, -7.21, 21.3], [-10.59, -5.61, 23.12], [-8.49, -11.21, 23.12], [-2.11, -2.41, 23.62], [-4.24, -8.03, 23.65], [-10.62, -10.43, 24.1], [-4.23, -4.83, 24.05], [-8.42, -3.23, 26.0], [-10.62, -8.88, 26.09], [-8.5, -0.07, 26.29], [-2.16, -5.66, 26.3], [-4.34, -8.22, 26.98], [-2.08, -2.45, 26.82], [-3.31, -7.63, 43.8], [-8.95, -6.56, 43.8], [-4.72, -6.56, 42.99], [-8.6, -4.82, 42.99], [-5.6, -8.5, 42.91], [-10.37, -7.09, 42.62], [-6.66, -5.69, 40.91], [-10.37, -7.1, 40.59], [-3.77, -6.2, 40.47], [-9.55, -5.18, 40.48], [-4.24, -7.99, 39.58], [-8.02, -6.21, 39.58], [-2.41, -5.69, 37.58], [-7.92, -6.12, 37.58], [-4.31, -8.08, 37.58], [-6.12, -7.1, 37.58], [-7.99, -6.2, 35.57], [-4.27, -8.0, 35.57], [-9.54, -5.17, 34.7], [-3.78, -6.22, 34.7], [-10.37, -7.1, 34.6], [-5.6, -8.51, 34.18], [-10.37, -7.1, 32.62], [-5.6, -8.51, 32.21], [-8.54, -4.8, 32.06], [-4.77, -6.59, 32.11], [-9.05, -6.61, 31.25], [-3.21, -7.57, 31.24], [-7.23, -4.3, 29.23], [-3.1, -7.58, 29.29], [-9.04, -6.65, 29.29], [-2.37, -5.68, 29.0], [-10.74, -10.44, 43.8], [-7.89, -9.37, 43.8], [-3.66, -9.37, 42.99], [-7.54, -7.63, 42.99], [-0.3, -0.07, 42.91], [-9.31, -9.9, 42.62], [-5.6, -8.5, 40.91], [-9.31, -9.91, 40.59], [-11.19, -9.02, 40.47], [-8.49, -7.99, 40.48], [-11.66, -10.8, 39.58], [-6.96, -9.02, 39.58], [-9.84, -8.5, 37.58], [-6.86, -8.93, 37.58], [-11.73, -10.89, 37.58], [-5.06, -9.91, 37.58], [-6.93, -9.01, 35.57], [-11.69, -10.81, 35.57], [-8.48, -7.98, 34.7], [-11.21, -9.03, 34.7], [-9.31, -9.91, 34.6], [-0.3, -0.07, 34.18], [-9.32, -9.9, 32.61], [-0.31, -0.05, 32.23], [-7.49, -7.61, 32.1], [-3.7, -9.39, 32.07], [-7.98, -9.43, 31.23], [-10.6, -10.42, 31.22], [-6.07, -7.09, 29.26], [-10.53, -10.34, 29.29], [-8.01, -9.37, 29.3], [-9.84, -8.5, 29.37], [-5.43, -2.01, 43.8], [-2.58, -0.93, 43.8], [-6.84, -0.94, 42.99], [-6.48, -10.44, 42.99], [-7.72, -2.88, 42.91], [-4.01, -1.47, 42.62], [-0.3, -0.07, 40.91], [-4.01, -1.47, 40.59], [-5.89, -0.58, 40.47], [-7.43, -10.8, 40.48], [-6.36, -2.37, 39.58], [-1.65, -0.58, 39.58], [-4.53, -0.07, 37.58], [-1.56, -0.5, 37.58], [-6.43, -2.45, 37.58], [-8.25, -1.48, 37.58], [-1.63, -0.58, 35.57], [-6.39, -2.37, 35.57], [-7.42, -10.79, 34.7], [-5.9, -0.6, 34.7], [-4.01, -1.48, 34.6], [-7.72, -2.88, 34.18], [-4.03, -1.49, 32.59], [-7.72, -2.89, 32.22], [-6.43, -10.43, 32.11], [-6.9, -0.97, 32.08], [-2.71, -0.95, 31.22], [-5.35, -1.96, 31.2], [-5.04, -9.9, 29.23], [-5.31, -1.99, 29.15], [-2.73, -1.08, 29.26], [-4.51, -0.06, 28.97], [-4.37, -4.82, 43.8], [-1.52, -3.75, 43.8], [-5.78, -3.75, 42.99], [-1.18, -2.01, 42.99], [-6.66, -5.69, 42.91], [-2.95, -4.28, 42.62], [-7.72, -2.88, 40.91], [-2.95, -4.28, 40.59], [-4.83, -3.39, 40.47], [-2.13, -2.37, 40.48], [-5.3, -5.18, 39.58], [-9.08, -3.39, 39.58], [-3.47, -2.88, 37.58], [-8.98, -3.31, 37.58], [-5.37, -5.27, 37.58], [-7.18, -4.29, 37.58], [-9.05, -3.39, 35.57], [-5.33, -5.18, 35.57], [-2.11, -2.36, 34.7], [-4.84, -3.41, 34.7], [-2.95, -4.29, 34.6], [-6.66, -5.7, 34.18], [-2.94, -4.27, 32.61], [-6.66, -5.7, 32.22], [-1.13, -1.99, 32.06], [-5.83, -3.76, 32.07], [-1.64, -3.8, 31.22], [-4.26, -4.81, 31.25], [-8.24, -1.47, 29.39], [-4.19, -4.76, 29.34], [-1.68, -3.75, 29.23], [-3.54, -2.9, 29.38]], "relaxed_positions_A": [[-6.37, -8.6, 6.78], [-4.24, -3.14, 6.6], [-6.37, -5.38, 6.82], [-4.25, -0.05, 7.0], [-6.36, -2.35, 7.41], [-8.49, -7.97, 7.32], [-4.24, -6.35, 9.2], [-6.36, -0.69, 9.25], [-8.49, -3.15, 9.73], [-6.37, -8.76, 9.79], [-8.48, -11.17, 10.18], [-6.36, -5.59, 10.15], [-6.36, -3.97, 12.03], [-4.24, -9.59, 12.03], [-6.36, -0.76, 12.49], [-8.48, -6.38, 12.49], [-6.36, -8.79, 12.96], [-8.48, -3.17, 12.96], [-4.24, -1.57, 14.81], [-6.36, -7.19, 14.81], [-8.48, -9.6, 15.27], [-6.36, -3.98, 15.27], [-8.48, -6.39, 15.74], [-6.36, -0.77, 15.74], [-6.36, -10.41, 17.59], [-4.24, -4.79, 17.59], [-6.36, -7.2, 18.05], [-8.48, -1.58, 18.05], [-6.36, -3.99, 18.52], [-8.48, -9.61, 18.52], [-4.24, -8.01, 20.37], [-6.36, -2.39, 20.37], [-8.48, -4.8, 20.84], [-6.36, -10.42, 20.84], [-8.48, -1.59, 21.3], [-6.36, -7.21, 21.3], [-6.36, -5.63, 23.14], [-4.23, -11.22, 23.13], [-6.35, -2.42, 23.59], [-8.5, -8.02, 23.61], [-6.36, -10.44, 24.01], [-8.49, -4.81, 24.08], [-4.2, -3.31, 26.0], [-6.37, -8.8, 25.78], [-4.18, -0.03, 26.33], [-6.35, -5.61, 26.28], [-8.35, -8.11, 26.98], [-6.24, -2.25, 26.61], [-10.61, -8.6, 6.78], [-8.48, -3.14, 6.6], [-2.12, -5.38, 6.82], [-8.49, -0.05, 7.0], [-2.12, -2.35, 7.41], [-4.25, -7.97, 7.32], [-8.48, -6.35, 9.2], [-2.12, -0.69, 9.25], [-4.24, -3.15, 9.73], [-10.61, -8.76, 9.79], [-4.24, -11.17, 10.18], [-2.12, -5.59, 10.15], [-2.12, -3.97, 12.03], [-8.48, -9.59, 12.03], [-2.12, -0.76, 12.49], [-4.24, -6.38, 12.49], [-10.6, -8.79, 12.96], [-4.24, -3.17, 12.96], [-8.48, -1.57, 14.81], [-10.6, -7.19, 14.81], [-4.24, -9.6, 15.27], [-2.12, -3.98, 15.27], [-4.24, -6.39, 15.74], [-2.12, -0.77, 15.74], [-10.6, -10.41, 17.59], [-8.48, -4.79, 17.59], [-10.6, -7.2, 18.05], [-4.24, -1.58, 18.05], [-2.12, -3.99, 18.52], [-4.24, -9.61, 18.52], [-8.48, -8.01, 20.37], [-2.12, -2.39, 20.37], [-4.24, -4.8, 20.84], [-10.6, -10.42, 20.84], [-4.24, -1.59, 21.3], [-10.6, -7.21, 21.3], [-10.59, -5.63, 23.14], [-8.48, -11.21, 23.13], [-2.11, -2.42, 23.63], [-4.21, -8.03, 23.65], [-10.59, -10.46, 24.15], [-4.22, -4.84, 24.06], [-8.43, -3.24, 26.05], [-10.56, -8.88, 26.19], [-8.51, -0.08, 26.31], [-2.14, -5.66, 26.33], [-4.32, -8.26, 26.98], [-2.11, -2.48, 26.89], [-3.36, -7.68, 43.88], [-8.99, -6.61, 43.88], [-4.76, -6.61, 43.07], [-8.64, -4.87, 43.07], [-5.64, -8.55, 42.98], [-10.42, -7.14, 42.7], [-6.7, -5.74, 40.99], [-10.42, -7.15, 40.67], [-3.81, -6.26, 40.55], [-9.6, -5.23, 40.56], [-4.29, -8.04, 39.65], [-8.06, -6.26, 39.65], [-2.46, -5.74, 37.65], [-7.97, -6.17, 37.66], [-4.36, -8.13, 37.65], [-6.17, -7.15, 37.66], [-8.04, -6.25, 35.65], [-4.32, -8.05, 35.65], [-9.58, -5.22, 34.78], [-3.83, -6.27, 34.78], [-10.42, -7.15, 34.67], [-5.65, -8.56, 34.26], [-10.42, -7.16, 32.7], [-5.64, -8.56, 32.26], [-8.59, -4.85, 32.14], [-4.82, -6.65, 32.17], [-9.11, -6.64, 31.32], [-3.26, -7.62, 31.32], [-7.26, -4.34, 29.29], [-3.24, -7.61, 29.3], [-9.11, -6.71, 29.33], [-2.4, -5.73, 29.08], [-10.78, -10.5, 43.88], [-7.93, -9.42, 43.88], [-3.7, -9.42, 43.07], [-7.58, -7.68, 43.07], [-0.34, -0.12, 42.98], [-9.36, -9.96, 42.7], [-5.64, -8.55, 40.99], [-9.35, -9.96, 40.67], [-11.23, -9.07, 40.55], [-8.54, -8.04, 40.56], [-11.71, -10.85, 39.65], [-7.0, -9.07, 39.65], [-9.88, -8.55, 37.65], [-6.91, -8.98, 37.66], [-11.78, -10.94, 37.65], [-5.11, -9.96, 37.66], [-6.98, -9.07, 35.65], [-11.74, -10.86, 35.65], [-8.52, -8.03, 34.78], [-11.25, -9.08, 34.78], [-9.36, -9.96, 34.67], [-0.34, -0.12, 34.26], [-9.36, -9.96, 32.7], [-0.34, -0.11, 32.28], [-7.54, -7.66, 32.16], [-3.76, -9.45, 32.14], [-8.04, -9.47, 31.32], [-10.65, -10.48, 31.3], [-6.18, -7.17, 29.35], [-10.56, -10.39, 29.32], [-8.13, -9.46, 29.36], [-9.94, -8.53, 29.44], [-5.48, -2.06, 43.88], [-2.63, -0.99, 43.88], [-6.89, -0.99, 43.07], [-6.52, -10.49, 43.07], [-7.77, -2.93, 42.98], [-4.05, -1.52, 42.7], [-0.34, -0.12, 40.99], [-4.05, -1.52, 40.67], [-5.93, -0.63, 40.55], [-7.48, -10.85, 40.56], [-6.41, -2.42, 39.65], [-1.7, -0.63, 39.65], [-4.58, -0.12, 37.65], [-1.61, -0.55, 37.66], [-6.48, -2.51, 37.65], [-8.29, -1.53, 37.66], [-1.67, -0.63, 35.65], [-6.44, -2.42, 35.65], [-7.46, -10.84, 34.78], [-5.95, -0.65, 34.78], [-4.05, -1.53, 34.67], [-7.77, -2.94, 34.26], [-4.07, -1.54, 32.67], [-7.76, -2.94, 32.28], [-6.47, -10.48, 32.16], [-6.94, -1.03, 32.15], [-2.75, -1.02, 31.3], [-5.39, -2.0, 31.27], [-5.12, -9.96, 29.25], [-5.3, -2.11, 29.15], [-2.74, -1.17, 29.28], [-4.51, -0.15, 29.04], [-4.42, -4.87, 43.88], [-1.57, -3.8, 43.88], [-5.82, -3.8, 43.07], [-1.22, -2.06, 43.07], [-6.7, -5.74, 42.98], [-2.99, -4.33, 42.7], [-7.76, -2.93, 40.99], [-2.99, -4.34, 40.67], [-4.87, -3.44, 40.55], [-2.17, -2.42, 40.56], [-5.35, -5.23, 39.65], [-9.12, -3.45, 39.65], [-3.52, -2.93, 37.65], [-9.03, -3.36, 37.66], [-5.42, -5.32, 37.65], [-7.23, -4.34, 37.66], [-9.1, -3.44, 35.65], [-5.38, -5.24, 35.65], [-2.16, -2.41, 34.78], [-4.89, -3.46, 34.78], [-2.99, -4.34, 34.67], [-6.71, -5.75, 34.26], [-2.97, -4.32, 32.69], [-6.7, -5.75, 32.27], [-1.17, -2.03, 32.15], [-5.87, -3.82, 32.14], [-1.67, -3.84, 31.3], [-4.28, -4.88, 31.34], [-8.25, -1.5, 29.44], [-4.27, -4.9, 29.38], [-1.72, -3.79, 29.26], [-3.58, -3.02, 29.47]], "largest_force_eV_per_A": 0.074}, "notes_on_the_results": {"warnings": ["The Fermi level has reached r²SCAN's own valence band, whose carriers hold it back, so the barriers are less sure. The edges are read just behind the relaxed atoms."]}, "run_times": ["structure search with the learned potential PET-MAD and D3 (224 atoms): 458 s on 16 vCPUs (AMD EPYC).", "r²SCAN+rVV10 potentials and edges of a bulk crystal in our DFT code (6 atoms): 8 s on 16 vCPUs (AMD EPYC).", "HSE06 band edges of a bulk crystal in our DFT code (6 atoms): 10 s on 16 vCPUs (AMD EPYC).", "r²SCAN+rVV10 relaxation of a slab in our DFT code, 5 runs (96 to 224 atoms): 209 to 2,389 s each on 16 vCPUs (Intel Xeon).", "r²SCAN+rVV10 single point of a slab in our DFT code, 2 runs (224 atoms): 504 to 869 s each on 60 vCPUs (AMD EPYC, Intel Xeon).", "r²SCAN+rVV10 single point of a slab in our DFT code, 3 runs (96 to 128 atoms): 254 to 373 s each on 16 vCPUs (Intel Xeon)."]}